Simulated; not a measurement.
{"formula": "MgAlCm3S7", "space_group": "P6_3", "property": "magnetic ordering temperature, exchange couplings and magnons", "method": {"name": "r²SCAN fit to collinear orders' energies, with a classical Monte Carlo", "program": "The DFT code and UppASD 6.0.2", "known_error": "Our tests had too few crystals with such spins to give its error."}, "notes": ["These values belong to the calculated collinear order, which may well not be the real one, and another order would have others.", "The couplings are from the energies of collinear orders, with the relaxed crystal held. 22 runs were made, in cells of up to 48 atoms. The k-meshes have 12 to 36 points.", "The Curie–Weiss temperature is much rougher than an ordering temperature, and can have the wrong sign where couplings compete.", "With the same couplings, quantum spins S would have mean-field and Curie–Weiss temperatures (S + 1)/S times as large as these classical ones.", "The remaining notes are on the crystal's structure and ground state.", "Nearly all the compounds of Cm from which the hull is built are copies of like elements' compounds, so a missing competing phase is likelier than usual.", "The gap in r²SCAN is typically 20 to 30% too narrow, by our tests.", "With spin–orbit coupling a gap in r²SCAN is usually too narrow, so it needn't be nearer the real one than the gap without.", "r²SCAN can choose the wrong magnetic order, or give one to a crystal that really has none."], "caution": "Some of these results are doubtful; see the notes after them.", "structure": {"cell": {"a": 9.871, "c": 6.186}, "sites": [["Mg", "2a", 0, 0, 0], ["Al", "2b", "1/3", "2/3", 0.1032], ["Cm", "6c", 0.1499, 0.3792, 0.681], ["S", "2b", "1/3", "2/3", 0.4643], ["S", "6c", 0.0957, 0.5743, 0.9524], ["S", "6c", 0.1001, 0.2399, 0.2601]], "relaxed_in": "r²SCAN", "starting_structure": "a guess, made by putting other elements into another crystal's structure, with its cell estimated from like compounds, by learned potentials and a fit to DFT's volumes"}, "values": {"neel_temperature_K": null}, "ground_state": {"method": "r²SCAN", "program": "dft", "energy_above_hull_meV_per_atom": 4, "magnetic_order": "antiferromagnetic", "kind_of_order_is_decided_in_this_method": false}, "notes_on_the_results": {"notes": ["Because of the f moments of Cm, none of the figures below is given as a value.", "They are fitted to E = −Σ J e·e over pairs of unit vectors, so a positive J favours parallel spins. There are 15 couplings, out to 8.4 Å, which take in those of longer bonds. Of the couplings, 4 are too small to tell from none, and taken as none. The fit has no separate term for 2 bonds within that reach, the shortest at 7.54 Å, so their couplings are either missing or taken in by others. The fit misses the energies by 0.02 meV per spin, where those energies span 4.8 meV per spin. The spins are Cm 7.0 μB, by the orders' net moments. Spin–orbit coupling is left out, and the functional describes the f moments of Cm badly, so what follows may be far from the truth.", "The chief couplings in meV, each with the first atom's number of such neighbours and how their spins lie: Cm–Cm −1.40 (2 at 4.31 Å, 67% opposed), −0.68 (2 at 4.50 Å, 67% opposed), −0.50 (2 at 4.50 Å, 67% opposed), −0.15 (2 at 5.57 Å, 33% opposed), −0.74 (2 at 5.66 Å, 67% opposed), −0.06 (2 at 6.19 Å, parallel), +0.05 (2 at 6.82 Å, 33% opposed), −0.07 (2 at 7.54 Å, 67% opposed), −0.03 (2 at 7.64 Å, 67% opposed), −0.02 (2 at 7.64 Å, 67% opposed), −0.07 (2 at 7.90 Å, 67% opposed).", "All of one atom's couplings add up to: Cm +2.16 meV. In such a sum each counts as positive where it favours this order. In the model, parallel spins lie 4.8 meV per spin above this order, with the structure held.", "Cooled in UppASD, the model ends in a spiral or canted state, 0.59 meV per spin below this order. That gain is 35.4% of the cooled state's energy. In that state the Cm–Cm pairs at 4.31 Å that are parallel in this order have a mean cosine of −0.50, and the Cm–Cm pairs at 4.50 Å that are parallel in this order have a mean cosine of −0.44.", "In a classical Monte Carlo (UppASD) the cooled state orders at 5.0 K, against 13 K in mean field. That state isn't the collinear order that was calculated. The Curie–Weiss temperature is −28 K for these classical spins.", "The remaining notes are on the crystal's structure and ground state.", "The magnetic order is undecided, since the lowest states are too close to rank with confidence."]}, "run_times": {"this_property": ["r²SCAN single point, 21 runs (spin-polarised): from 57 s (24 atoms, 36 k-points) to 3.6 min (48 atoms, 12 k-points) on 16 vCPUs (Intel Xeon), summing to 41 min.", "r²SCAN single point (24 atoms, 36 k-points, spin-polarised): 2.7 min on 4 vCPUs (Intel Xeon).", "UppASD, classical Heisenberg Monte Carlo temperature scan with the model's ground state (6 spins and 66 couplings per cell, supercells of some thousands of spins): 24 s on 16 vCPUs (AMD EPYC).", "Together these used 11 vCPU-hours."]}}